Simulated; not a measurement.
{"formula": "Sr2EuTeO6", "space_group": "P2_1/c", "property": "plasma frequency and Fermi velocity", "method": {"name": "r²SCAN", "program": "The DFT code and BoltzTraP2 26.3.1", "known_error": "In our tests on 28 metals, its plasma frequencies missed the measured ones by 13% in the median and were mostly too high, most of all in the magnets Fe and FeSn, at 1.7 and 2.6 times the measured."}, "notes": ["BoltzTraP2 interpolated the bands from 534 irreducible k-points. The sums over the Fermi surface are at 300 K, without spin–orbit coupling. The plasma frequency is Drude's, unscreened. All electrons are taken to have one mean free path λ, which isn't calculated. Correlations that make electrons heavier are left out.", "r²SCAN puts europium's filled 4f states too high, so the real crystal may be a semiconductor, with no Fermi surface.", "These are the figures of the magnetic order that is given, and can change much with that order.", "The remaining notes are on the crystal's structure and ground state.", "r²SCAN can make the volume of a compound of divalent Eu 5% too small.", "r²SCAN can choose the wrong magnetic order in a metal."], "caution": "Some of these results are doubtful; see the notes after them.", "structure": {"cell": {"a": 5.876, "b": 6.031, "c": 10.217, "beta": 124.85}, "sites": [["Sr", "4e", 0.2609, 0.0453, 0.7487], ["Eu", "2a", 0, 0, 0], ["Te", "2d", 0.5, 0, 0.5], ["O", "4e", 0.1835, 0.0372, 0.2771], ["O", "4e", 0.2757, 0.6832, 0.0441], ["O", "4e", 0.3793, 0.2335, 0.0563]], "relaxed_in": "r²SCAN", "starting_structure": "a guess, made by putting other elements into another crystal's structure, and relaxing or resizing it with learned potentials"}, "values": {"plasma_frequency_eV": 0.49, "rms_fermi_velocity_1e5_m_per_s": 1.38, "resistivity_times_mean_free_path_1e-16_ohm_m2": 457, "lowest_plasma_frequency_eV": 0.46, "highest_plasma_frequency_eV": 0.51, "resistivity_times_mean_free_path_along_best_axis_1e-16_ohm_m2": 388, "resistivity_times_mean_free_path_along_worst_axis_1e-16_ohm_m2": 520, "spin_polarisation_of_current_percent": 95}, "ground_state": {"method": "r²SCAN", "program": "dft", "energy_above_hull_meV_per_atom": 62, "magnetic_order": "ferromagnetic", "kind_of_order_is_decided_in_this_method": false}, "notes_on_the_results": {"notes": ["The plasma frequency is 0.51 eV along b, 0.48 at 14° from the normal to the ab plane and 0.46 at 14° from a, with a root mean square of 0.49.", "The resistivity times λ is 388 × 10⁻¹⁶ Ω m² along b, 486 at 12° from a and 520 at 12° from the normal to the ab plane, with a harmonic mean of 457.", "The mean plasma frequency is 0.48 eV for the majority spin and 0.08 eV for the minority spin, which add in squares. In these sums the two spins have 0.07 and 0.00 states per eV and atom. With one relaxation time, the current's spin polarisation is 95%, in favour of the majority spin.", "In this method it has few carriers, whose number rests on a slight overlap of the bands, so these figures are only rough.", "The remaining notes are on the crystal's structure and ground state.", "The magnetic order is undecided, since the lowest states are too close to rank with confidence.", "r²SCAN puts europium's filled 4f states too high, which often closes a gap, and then makes its magnetic order unreliable. In that functional the crystal's electrons nearly fill whole bands, so the real one may well be a semiconductor.", "Spin–orbit coupling takes the ground state's density of states at the Fermi level from 0.10 to 0.03 per eV per atom."]}, "run_times": {"this_property": ["r²SCAN single point with band energies, 5 runs (20 atoms, 288 k-points, spin-polarised): from 88 s (bands at 534 k-points) to 2.4 min (bands at 320 k-points) on 16 vCPUs (Intel Xeon), summing to 9.5 min.", "BoltzTraP2, band interpolation and Boltzmann transport, 3 runs (20 atoms, 18 bands): from 4 s (78 irreducible k-points) to 12 s (534 irreducible k-points) on 4 vCPUs (Intel Xeon), summing to 20 s.", "Together these used 2.6 vCPU-hours."]}}